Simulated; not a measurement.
{"series": "Thermal ALD from Ru(C6H6)(chd) and CH3OH", "what_changes": "the film or its face", "about": "These values are gathered from the members' own records, and the series may have further members that aren't given here. A pair of members is compared in the methods that have both. The methods disagree on it if two put it in opposite orders, each by more than any stated margin, and it's otherwise too close to tell if one is within that margin. Signs are counted likewise. A percentage is null where the mean size is within the margin. Agreement between methods doesn't show that they're right.", "quantities": [{"quantity": "the lowest temperature at which the precursor by itself goes on depositing its metal, or a carbide, nitride, oxide or phosphide of it, in K", "methods_and_checks": ["Our own mean-field simulations of thermal ALD on one face of the film, every 25 °C from 50 to 650 °C, with rate constants from plane-wave DFT: rev-vdW-DF2's structures and vibrations, and each functional's single points. Doses are 10 Pa of the precursor for 2 s and 100 Pa of each co-reactant for 10 s. optB88-vdW is close kin to rev-vdW-DF2, and RPBE has no dispersion, which can give a molecule a false barrier to landing. The model has only the film's own surface and buries free carbon only where a quantity says so, so it can miss the decomposition that ends a real window. It assumes that by-products never return, so that an uphill cycle can run, that a dose of Si or B limits itself, and that just one layer of a compound film can react in a cycle, and mixes freely. It also assumes that H and a co-reactant's own species don't crowd the precursor's, though in DFT's layers they do. Many windows rest on that, so a note gives rev-vdW-DF2's value with shared crowding where it differs. Each cycle has its own list of steps, whose choice can change a carbon-bearing precursor's growth hundreds of times, and decide whether there is any. A full layer can jam, since a step's products need their whole size in it, which can give a false lack of growth. Growth can be very sensitive to those sizes: making one residue 7% smaller cut one cycle's a hundredfold, and giving fragments that differ only in H their own sizes, in place of one, moved some onsets by over 200 K, in several functionals alike. Growth counts as the film's where it's near its composition, the precursor doesn't go on depositing with its residues, and no one foreign solid stays favoured, with over one atom a nm² of its foreign elements on the face, through all the doses (in unlimited growth, the precursor's) of the last cycle, or of most of the last ones where they swing. One usually is after some dose, so a real film may be impure. Growth doesn't count as self-limited where a longer dose of the precursor, or of a co-reactant with Al or Zn, was found to raise the deposit steeply, to several layers. All four functionals put every checked deposition from a halide, a carbonyl or RuO4 too far uphill, by about half of its enthalpy's mean size, so a lack of growth, or etching, may be false even where they agree. This model missed our pass mark against published processes (70% of each outcome right, and temperatures within 50 K, better than guessing their median and 75% in order). So did an earlier version, whose cases guided its changes. It ran at its own doses, on flat faces, and is fitted to no case, but wasn't built blind to any. Growth counted, self-limited or not, at any temperature that the paper tried, unless one foreign solid stayed favoured. The figures are rev-vdW-DF2's. Its new cases are too few for a pass. Of 6 processes that grew the metal, it grew it in 3, but all of those are just old cases with one more dose. In 6 that grew an oxide or a nitride, it grew no metal, but nothing else either. For 7 precursors, its temperatures of decomposition were a mean 219 K from the published ones (42% of the absolute temperature; +162 K with its sign), or 120 K (23%; +40 K) if their carbon can become graphite, against 85 K for guessing their median. Many of the published ones are only upper bounds, and one is disputed. On the old cases, which are no test of the changes, it grew the metal in 19 of the 24 that did (RPBE in 4, and rev-vdW-DF2 in 2 if every adsorbate crowds every other), and wrongly in 3 of the 11 that didn't. It was off by 78 K (16%; +58 K) in 18 lowest reported temperatures of growth, against 47 K for guessing, and by 267 K (50%; +255 K) in 8 of decomposition, or 126 K (24%; +37 K) with graphite, against 86 K. Temperatures outside 50 to 650 °C count as those ends, and without graphite 9 of the 15 precursors didn't decompose below 650 °C. Most of the processes that grew the metal burn the ligands of Ru, Rh or Ir, and none confirms the model's growth from a chloride, or of a silicide or an aluminide. The model also missed our pass mark on published processes for Co, Cu, Ni, Pt, W and four nitrides, with no silicide or aluminide among them. They were listed beforehand, but the model was then changed after runs on closely related cycles, and a few weren't calculated. In rev-vdW-DF2 it grew the metal in 13 of 15 that did (7 if every adsorbate crowds every other, and 4 in RPBE), though two of those were only a Cu precursor's own decomposition. The count stayed at 13 until more of nitrogen's steps were added, which made it 14, but that came after these results had been seen, so the gain is no test. It grew the metal in just 2 of 12 more that had been set aside as poorer tests. It grew a conducting nitride in 2 of 10 that did, and only from 450 °C. Of 28 that gave an oxide, another nitride or nothing, it wrongly grew the conductor in 11 (4 with that crowding), and nothing in 14. With O₂ or O₃ as the only co-reactant, all 12 processes of Co, Cu, Ni and W really gave oxides, but it gave the metal in 7. It was off by a mean 122 K (23% of the absolute temperature; +89 K with its sign) in 11 lowest reported temperatures of growth, most of all on the nitrides, against 79 K for guessing their median. In 11 temperatures of decomposition, many only bounds and none on Cu or Ni, it was off by 264 K (51%; +264 K), or 135 K (26%; +84 K) with graphite, against 66 K. Those figures count as 650 °C the 2 that didn't grow below that, and the 7 that didn't decompose (1 with graphite)."], "members": [{"member": "Ru(0001)", "note": "No temperature can be given in RPBE. Perhaps lower in rev-vdW-DF2, r²SCAN+rVV10 and optB88-vdW. The precursor's carbon has no sink in the model's main runs, so any that stays shuts the face, and limits the growth by assumption. A lack of deposition by the precursor alone, or a window's upper end, is therefore no sign that it's stable. In the other limit, if its carbon can also become graphite with no barrier, which may be too easy, the precursor alone first goes on depositing at 50 °C in rev-vdW-DF2. Only bare C atoms and chains become graphite, so any other fragments can jam the face, and delay that by over 100 K."}, {"member": "Ru(10-11)", "note": "No temperature can be given in rev-vdW-DF2, optB88-vdW and RPBE. The precursor's carbon has no sink in the model's main runs, so any that stays shuts the face, and limits the growth by assumption. A lack of deposition by the precursor alone, or a window's upper end, is therefore no sign that it's stable. In the other limit, if its carbon can also become graphite with no barrier, which may be too easy, the precursor alone first goes on depositing at 325 °C in rev-vdW-DF2. Only bare C atoms and chains become graphite, so any other fragments can jam the face, and delay that by over 100 K.", "r²SCAN+rVV10": 348.0}, {"member": "Ru(10-15)", "note": "No temperature can be given in rev-vdW-DF2, r²SCAN+rVV10, optB88-vdW and RPBE. In the model all sites are alike, and each fragment and top has the best place that was found, so on this face every site can act as the step's edge, and the terraces have no paths of their own. As the precursor lands, a ligand already lets go of much of its hold on the metal, so its binding includes that, and its first barriers aren't those of the whole molecule. Whether a search finds such a form is partly chance, and can make similar precursors' binding differ by over 2 eV. The precursor's carbon has no sink in the model's main runs, so any that stays shuts the face, and limits the growth by assumption. A lack of deposition by the precursor alone, or a window's upper end, is therefore no sign that it's stable. In the other limit, if its carbon can also become graphite with no barrier, which may be too easy, the precursor alone first goes on depositing at 300 °C in rev-vdW-DF2. Only bare C atoms and chains become graphite, so any other fragments can jam the face, and delay that by over 100 K."}]}, {"quantity": "the lowest temperature at which one dose of the precursor by itself leaves a C atom a nm² in broken ligands, in K", "methods_and_checks": ["Our own mean-field simulations of thermal ALD on one face of the film, every 25 °C from 50 to 650 °C, with rate constants from plane-wave DFT: rev-vdW-DF2's structures and vibrations, and each functional's single points. Doses are 10 Pa of the precursor for 2 s and 100 Pa of each co-reactant for 10 s. optB88-vdW is close kin to rev-vdW-DF2, and RPBE has no dispersion, which can give a molecule a false barrier to landing. The model has only the film's own surface and buries free carbon only where a quantity says so, so it can miss the decomposition that ends a real window. It assumes that by-products never return, so that an uphill cycle can run, that a dose of Si or B limits itself, and that just one layer of a compound film can react in a cycle, and mixes freely. It also assumes that H and a co-reactant's own species don't crowd the precursor's, though in DFT's layers they do. Many windows rest on that, so a note gives rev-vdW-DF2's value with shared crowding where it differs. Each cycle has its own list of steps, whose choice can change a carbon-bearing precursor's growth hundreds of times, and decide whether there is any. A full layer can jam, since a step's products need their whole size in it, which can give a false lack of growth. Growth can be very sensitive to those sizes: making one residue 7% smaller cut one cycle's a hundredfold, and giving fragments that differ only in H their own sizes, in place of one, moved some onsets by over 200 K, in several functionals alike. Growth counts as the film's where it's near its composition, the precursor doesn't go on depositing with its residues, and no one foreign solid stays favoured, with over one atom a nm² of its foreign elements on the face, through all the doses (in unlimited growth, the precursor's) of the last cycle, or of most of the last ones where they swing. One usually is after some dose, so a real film may be impure. Growth doesn't count as self-limited where a longer dose of the precursor, or of a co-reactant with Al or Zn, was found to raise the deposit steeply, to several layers. All four functionals put every checked deposition from a halide, a carbonyl or RuO4 too far uphill, by about half of its enthalpy's mean size, so a lack of growth, or etching, may be false even where they agree. This model missed our pass mark against published processes (70% of each outcome right, and temperatures within 50 K, better than guessing their median and 75% in order). So did an earlier version, whose cases guided its changes. It ran at its own doses, on flat faces, and is fitted to no case, but wasn't built blind to any. Growth counted, self-limited or not, at any temperature that the paper tried, unless one foreign solid stayed favoured. The figures are rev-vdW-DF2's. Its new cases are too few for a pass. Of 6 processes that grew the metal, it grew it in 3, but all of those are just old cases with one more dose. In 6 that grew an oxide or a nitride, it grew no metal, but nothing else either. For 7 precursors, its temperatures of decomposition were a mean 219 K from the published ones (42% of the absolute temperature; +162 K with its sign), or 120 K (23%; +40 K) if their carbon can become graphite, against 85 K for guessing their median. Many of the published ones are only upper bounds, and one is disputed. On the old cases, which are no test of the changes, it grew the metal in 19 of the 24 that did (RPBE in 4, and rev-vdW-DF2 in 2 if every adsorbate crowds every other), and wrongly in 3 of the 11 that didn't. It was off by 78 K (16%; +58 K) in 18 lowest reported temperatures of growth, against 47 K for guessing, and by 267 K (50%; +255 K) in 8 of decomposition, or 126 K (24%; +37 K) with graphite, against 86 K. Temperatures outside 50 to 650 °C count as those ends, and without graphite 9 of the 15 precursors didn't decompose below 650 °C. Most of the processes that grew the metal burn the ligands of Ru, Rh or Ir, and none confirms the model's growth from a chloride, or of a silicide or an aluminide. The model also missed our pass mark on published processes for Co, Cu, Ni, Pt, W and four nitrides, with no silicide or aluminide among them. They were listed beforehand, but the model was then changed after runs on closely related cycles, and a few weren't calculated. In rev-vdW-DF2 it grew the metal in 13 of 15 that did (7 if every adsorbate crowds every other, and 4 in RPBE), though two of those were only a Cu precursor's own decomposition. The count stayed at 13 until more of nitrogen's steps were added, which made it 14, but that came after these results had been seen, so the gain is no test. It grew the metal in just 2 of 12 more that had been set aside as poorer tests. It grew a conducting nitride in 2 of 10 that did, and only from 450 °C. Of 28 that gave an oxide, another nitride or nothing, it wrongly grew the conductor in 11 (4 with that crowding), and nothing in 14. With O₂ or O₃ as the only co-reactant, all 12 processes of Co, Cu, Ni and W really gave oxides, but it gave the metal in 7. It was off by a mean 122 K (23% of the absolute temperature; +89 K with its sign) in 11 lowest reported temperatures of growth, most of all on the nitrides, against 79 K for guessing their median. In 11 temperatures of decomposition, many only bounds and none on Cu or Ni, it was off by 264 K (51%; +264 K), or 135 K (26%; +84 K) with graphite, against 66 K. Those figures count as 650 °C the 2 that didn't grow below that, and the 7 that didn't decompose (1 with graphite)."], "members": [{"member": "Ru(0001)", "note": "None up to 923 K in RPBE. Perhaps lower in rev-vdW-DF2, r²SCAN+rVV10 and optB88-vdW. The precursor's carbon has no sink in the model's main runs, so any that stays shuts the face, and limits the growth by assumption. A lack of deposition by the precursor alone, or a window's upper end, is therefore no sign that it's stable. In the other limit, if its carbon can also become graphite with no barrier, which may be too easy, the precursor alone first goes on depositing at 50 °C in rev-vdW-DF2. Only bare C atoms and chains become graphite, so any other fragments can jam the face, and delay that by over 100 K."}, {"member": "Ru(10-11)", "note": "None up to 923 K in RPBE. Perhaps lower in rev-vdW-DF2, r²SCAN+rVV10 and optB88-vdW. The precursor's carbon has no sink in the model's main runs, so any that stays shuts the face, and limits the growth by assumption. A lack of deposition by the precursor alone, or a window's upper end, is therefore no sign that it's stable. In the other limit, if its carbon can also become graphite with no barrier, which may be too easy, the precursor alone first goes on depositing at 325 °C in rev-vdW-DF2. Only bare C atoms and chains become graphite, so any other fragments can jam the face, and delay that by over 100 K."}, {"member": "Ru(10-15)", "note": "Perhaps lower in rev-vdW-DF2, r²SCAN+rVV10 and optB88-vdW. In the model all sites are alike, and each fragment and top has the best place that was found, so on this face every site can act as the step's edge, and the terraces have no paths of their own. As the precursor lands, a ligand already lets go of much of its hold on the metal, so its binding includes that, and its first barriers aren't those of the whole molecule. Whether a search finds such a form is partly chance, and can make similar precursors' binding differ by over 2 eV. The precursor's carbon has no sink in the model's main runs, so any that stays shuts the face, and limits the growth by assumption. A lack of deposition by the precursor alone, or a window's upper end, is therefore no sign that it's stable. In the other limit, if its carbon can also become graphite with no barrier, which may be too easy, the precursor alone first goes on depositing at 300 °C in rev-vdW-DF2. Only bare C atoms and chains become graphite, so any other fragments can jam the face, and delay that by over 100 K.", "RPBE": 373.0}]}, {"quantity": "the lowest temperature at which the precursor by itself goes on depositing if its carbon can also become graphite with no barrier, in K", "methods_and_checks": ["Our own mean-field simulations of thermal ALD on one face of the film, every 25 °C from 50 to 650 °C, with rate constants from plane-wave DFT: rev-vdW-DF2's structures and vibrations, and each functional's single points. Doses are 10 Pa of the precursor for 2 s and 100 Pa of each co-reactant for 10 s. optB88-vdW is close kin to rev-vdW-DF2, and RPBE has no dispersion, which can give a molecule a false barrier to landing. The model has only the film's own surface and buries free carbon only where a quantity says so, so it can miss the decomposition that ends a real window. It assumes that by-products never return, so that an uphill cycle can run, that a dose of Si or B limits itself, and that just one layer of a compound film can react in a cycle, and mixes freely. It also assumes that H and a co-reactant's own species don't crowd the precursor's, though in DFT's layers they do. Many windows rest on that, so a note gives rev-vdW-DF2's value with shared crowding where it differs. Each cycle has its own list of steps, whose choice can change a carbon-bearing precursor's growth hundreds of times, and decide whether there is any. A full layer can jam, since a step's products need their whole size in it, which can give a false lack of growth. Growth can be very sensitive to those sizes: making one residue 7% smaller cut one cycle's a hundredfold, and giving fragments that differ only in H their own sizes, in place of one, moved some onsets by over 200 K, in several functionals alike. Growth counts as the film's where it's near its composition, the precursor doesn't go on depositing with its residues, and no one foreign solid stays favoured, with over one atom a nm² of its foreign elements on the face, through all the doses (in unlimited growth, the precursor's) of the last cycle, or of most of the last ones where they swing. One usually is after some dose, so a real film may be impure. Growth doesn't count as self-limited where a longer dose of the precursor, or of a co-reactant with Al or Zn, was found to raise the deposit steeply, to several layers. All four functionals put every checked deposition from a halide, a carbonyl or RuO4 too far uphill, by about half of its enthalpy's mean size, so a lack of growth, or etching, may be false even where they agree. This model missed our pass mark against published processes (70% of each outcome right, and temperatures within 50 K, better than guessing their median and 75% in order). So did an earlier version, whose cases guided its changes. It ran at its own doses, on flat faces, and is fitted to no case, but wasn't built blind to any. Growth counted, self-limited or not, at any temperature that the paper tried, unless one foreign solid stayed favoured. The figures are rev-vdW-DF2's. Its new cases are too few for a pass. Of 6 processes that grew the metal, it grew it in 3, but all of those are just old cases with one more dose. In 6 that grew an oxide or a nitride, it grew no metal, but nothing else either. For 7 precursors, its temperatures of decomposition were a mean 219 K from the published ones (42% of the absolute temperature; +162 K with its sign), or 120 K (23%; +40 K) if their carbon can become graphite, against 85 K for guessing their median. Many of the published ones are only upper bounds, and one is disputed. On the old cases, which are no test of the changes, it grew the metal in 19 of the 24 that did (RPBE in 4, and rev-vdW-DF2 in 2 if every adsorbate crowds every other), and wrongly in 3 of the 11 that didn't. It was off by 78 K (16%; +58 K) in 18 lowest reported temperatures of growth, against 47 K for guessing, and by 267 K (50%; +255 K) in 8 of decomposition, or 126 K (24%; +37 K) with graphite, against 86 K. Temperatures outside 50 to 650 °C count as those ends, and without graphite 9 of the 15 precursors didn't decompose below 650 °C. Most of the processes that grew the metal burn the ligands of Ru, Rh or Ir, and none confirms the model's growth from a chloride, or of a silicide or an aluminide. The model also missed our pass mark on published processes for Co, Cu, Ni, Pt, W and four nitrides, with no silicide or aluminide among them. They were listed beforehand, but the model was then changed after runs on closely related cycles, and a few weren't calculated. In rev-vdW-DF2 it grew the metal in 13 of 15 that did (7 if every adsorbate crowds every other, and 4 in RPBE), though two of those were only a Cu precursor's own decomposition. The count stayed at 13 until more of nitrogen's steps were added, which made it 14, but that came after these results had been seen, so the gain is no test. It grew the metal in just 2 of 12 more that had been set aside as poorer tests. It grew a conducting nitride in 2 of 10 that did, and only from 450 °C. Of 28 that gave an oxide, another nitride or nothing, it wrongly grew the conductor in 11 (4 with that crowding), and nothing in 14. With O₂ or O₃ as the only co-reactant, all 12 processes of Co, Cu, Ni and W really gave oxides, but it gave the metal in 7. It was off by a mean 122 K (23% of the absolute temperature; +89 K with its sign) in 11 lowest reported temperatures of growth, most of all on the nitrides, against 79 K for guessing their median. In 11 temperatures of decomposition, many only bounds and none on Cu or Ni, it was off by 264 K (51%; +264 K), or 135 K (26%; +84 K) with graphite, against 66 K. Those figures count as 650 °C the 2 that didn't grow below that, and the 7 that didn't decompose (1 with graphite)."], "members": [{"member": "Ru(0001)", "note": "No temperature can be given in RPBE. Perhaps lower in rev-vdW-DF2, r²SCAN+rVV10 and optB88-vdW. The precursor's carbon has no sink in the model's main runs, so any that stays shuts the face, and limits the growth by assumption. A lack of deposition by the precursor alone, or a window's upper end, is therefore no sign that it's stable. In the other limit, if its carbon can also become graphite with no barrier, which may be too easy, the precursor alone first goes on depositing at 50 °C in rev-vdW-DF2. Only bare C atoms and chains become graphite, so any other fragments can jam the face, and delay that by over 100 K."}, {"member": "Ru(10-11)", "note": "No temperature can be given in RPBE. The precursor's carbon has no sink in the model's main runs, so any that stays shuts the face, and limits the growth by assumption. A lack of deposition by the precursor alone, or a window's upper end, is therefore no sign that it's stable. In the other limit, if its carbon can also become graphite with no barrier, which may be too easy, the precursor alone first goes on depositing at 325 °C in rev-vdW-DF2. Only bare C atoms and chains become graphite, so any other fragments can jam the face, and delay that by over 100 K.", "rev-vdW-DF2": 598.0, "r²SCAN+rVV10": 348.0, "optB88-vdW": 573.0}, {"member": "Ru(10-15)", "note": "In the model all sites are alike, and each fragment and top has the best place that was found, so on this face every site can act as the step's edge, and the terraces have no paths of their own. As the precursor lands, a ligand already lets go of much of its hold on the metal, so its binding includes that, and its first barriers aren't those of the whole molecule. Whether a search finds such a form is partly chance, and can make similar precursors' binding differ by over 2 eV. The precursor's carbon has no sink in the model's main runs, so any that stays shuts the face, and limits the growth by assumption. A lack of deposition by the precursor alone, or a window's upper end, is therefore no sign that it's stable. In the other limit, if its carbon can also become graphite with no barrier, which may be too easy, the precursor alone first goes on depositing at 300 °C in rev-vdW-DF2. Only bare C atoms and chains become graphite, so any other fragments can jam the face, and delay that by over 100 K.", "rev-vdW-DF2": 573.0, "r²SCAN+rVV10": 623.0, "optB88-vdW": 573.0, "RPBE": 498.0}]}, {"quantity": "the width of the film's window of self-limited growth up to 400 °C, in K (25 for each temperature in it)", "methods_and_checks": ["Our own mean-field simulations of thermal ALD on one face of the film, every 25 °C from 50 to 650 °C, with rate constants from plane-wave DFT: rev-vdW-DF2's structures and vibrations, and each functional's single points. Doses are 10 Pa of the precursor for 2 s and 100 Pa of each co-reactant for 10 s. optB88-vdW is close kin to rev-vdW-DF2, and RPBE has no dispersion, which can give a molecule a false barrier to landing. The model has only the film's own surface and buries free carbon only where a quantity says so, so it can miss the decomposition that ends a real window. It assumes that by-products never return, so that an uphill cycle can run, that a dose of Si or B limits itself, and that just one layer of a compound film can react in a cycle, and mixes freely. It also assumes that H and a co-reactant's own species don't crowd the precursor's, though in DFT's layers they do. Many windows rest on that, so a note gives rev-vdW-DF2's value with shared crowding where it differs. Each cycle has its own list of steps, whose choice can change a carbon-bearing precursor's growth hundreds of times, and decide whether there is any. A full layer can jam, since a step's products need their whole size in it, which can give a false lack of growth. Growth can be very sensitive to those sizes: making one residue 7% smaller cut one cycle's a hundredfold, and giving fragments that differ only in H their own sizes, in place of one, moved some onsets by over 200 K, in several functionals alike. Growth counts as the film's where it's near its composition, the precursor doesn't go on depositing with its residues, and no one foreign solid stays favoured, with over one atom a nm² of its foreign elements on the face, through all the doses (in unlimited growth, the precursor's) of the last cycle, or of most of the last ones where they swing. One usually is after some dose, so a real film may be impure. Growth doesn't count as self-limited where a longer dose of the precursor, or of a co-reactant with Al or Zn, was found to raise the deposit steeply, to several layers. All four functionals put every checked deposition from a halide, a carbonyl or RuO4 too far uphill, by about half of its enthalpy's mean size, so a lack of growth, or etching, may be false even where they agree. This model missed our pass mark against published processes (70% of each outcome right, and temperatures within 50 K, better than guessing their median and 75% in order). So did an earlier version, whose cases guided its changes. It ran at its own doses, on flat faces, and is fitted to no case, but wasn't built blind to any. Growth counted, self-limited or not, at any temperature that the paper tried, unless one foreign solid stayed favoured. The figures are rev-vdW-DF2's. Its new cases are too few for a pass. Of 6 processes that grew the metal, it grew it in 3, but all of those are just old cases with one more dose. In 6 that grew an oxide or a nitride, it grew no metal, but nothing else either. For 7 precursors, its temperatures of decomposition were a mean 219 K from the published ones (42% of the absolute temperature; +162 K with its sign), or 120 K (23%; +40 K) if their carbon can become graphite, against 85 K for guessing their median. Many of the published ones are only upper bounds, and one is disputed. On the old cases, which are no test of the changes, it grew the metal in 19 of the 24 that did (RPBE in 4, and rev-vdW-DF2 in 2 if every adsorbate crowds every other), and wrongly in 3 of the 11 that didn't. It was off by 78 K (16%; +58 K) in 18 lowest reported temperatures of growth, against 47 K for guessing, and by 267 K (50%; +255 K) in 8 of decomposition, or 126 K (24%; +37 K) with graphite, against 86 K. Temperatures outside 50 to 650 °C count as those ends, and without graphite 9 of the 15 precursors didn't decompose below 650 °C. Most of the processes that grew the metal burn the ligands of Ru, Rh or Ir, and none confirms the model's growth from a chloride, or of a silicide or an aluminide. The model also missed our pass mark on published processes for Co, Cu, Ni, Pt, W and four nitrides, with no silicide or aluminide among them. They were listed beforehand, but the model was then changed after runs on closely related cycles, and a few weren't calculated. In rev-vdW-DF2 it grew the metal in 13 of 15 that did (7 if every adsorbate crowds every other, and 4 in RPBE), though two of those were only a Cu precursor's own decomposition. The count stayed at 13 until more of nitrogen's steps were added, which made it 14, but that came after these results had been seen, so the gain is no test. It grew the metal in just 2 of 12 more that had been set aside as poorer tests. It grew a conducting nitride in 2 of 10 that did, and only from 450 °C. Of 28 that gave an oxide, another nitride or nothing, it wrongly grew the conductor in 11 (4 with that crowding), and nothing in 14. With O₂ or O₃ as the only co-reactant, all 12 processes of Co, Cu, Ni and W really gave oxides, but it gave the metal in 7. It was off by a mean 122 K (23% of the absolute temperature; +89 K with its sign) in 11 lowest reported temperatures of growth, most of all on the nitrides, against 79 K for guessing their median. In 11 temperatures of decomposition, many only bounds and none on Cu or Ni, it was off by 264 K (51%; +264 K), or 135 K (26%; +84 K) with graphite, against 66 K. Those figures count as 650 °C the 2 that didn't grow below that, and the 7 that didn't decompose (1 with graphite)."], "members": [{"member": "Ru(0001)", "note": "The precursor's carbon has no sink in the model's main runs, so any that stays shuts the face, and limits the growth by assumption. A lack of deposition by the precursor alone, or a window's upper end, is therefore no sign that it's stable. In the other limit, if its carbon can also become graphite with no barrier, which may be too easy, the precursor alone first goes on depositing at 50 °C in rev-vdW-DF2. Only bare C atoms and chains become graphite, so any other fragments can jam the face, and delay that by over 100 K. Growth counts as self-limited at 175 °C in r²SCAN+rVV10, though it's unlimited at a lower temperature. Only thresholds tell the two apart, so it may still rise in step with the dose. ", "rev-vdW-DF2": 0.0, "r²SCAN+rVV10": 0.0, "optB88-vdW": 0.0, "RPBE": 0.0}, {"member": "Ru(10-11)", "note": "The precursor's carbon has no sink in the model's main runs, so any that stays shuts the face, and limits the growth by assumption. A lack of deposition by the precursor alone, or a window's upper end, is therefore no sign that it's stable. In the other limit, if its carbon can also become graphite with no barrier, which may be too easy, the precursor alone first goes on depositing at 325 °C in rev-vdW-DF2. Only bare C atoms and chains become graphite, so any other fragments can jam the face, and delay that by over 100 K.", "rev-vdW-DF2": 0.0, "r²SCAN+rVV10": 0.0, "optB88-vdW": 0.0, "RPBE": 0.0}, {"member": "Ru(10-15)", "note": "In the model all sites are alike, and each fragment and top has the best place that was found, so on this face every site can act as the step's edge, and the terraces have no paths of their own. As the precursor lands, a ligand already lets go of much of its hold on the metal, so its binding includes that, and its first barriers aren't those of the whole molecule. Whether a search finds such a form is partly chance, and can make similar precursors' binding differ by over 2 eV. The precursor's carbon has no sink in the model's main runs, so any that stays shuts the face, and limits the growth by assumption. A lack of deposition by the precursor alone, or a window's upper end, is therefore no sign that it's stable. In the other limit, if its carbon can also become graphite with no barrier, which may be too easy, the precursor alone first goes on depositing at 300 °C in rev-vdW-DF2. Only bare C atoms and chains become graphite, so any other fragments can jam the face, and delay that by over 100 K. Growth counts as self-limited at 225 °C in RPBE, though it's unlimited at a lower temperature. Only thresholds tell the two apart, so it may still rise in step with the dose.", "rev-vdW-DF2": 0.0, "r²SCAN+rVV10": 0.0, "optB88-vdW": 0.0, "RPBE": 25.0}], "agreement": {"margin": 25.0, "all methods but RPBE": {"on_each_member's_sign": {"agree": 0, "disagree": 0, "too_close_to_tell": 3}, "on_each_pair's_order": {"agree": 0, "disagree": 0, "too_close_to_tell": 3}}, "all methods": {"on_each_member's_sign": {"agree": 0, "disagree": 0, "too_close_to_tell": 3}, "on_each_pair's_order": {"agree": 0, "disagree": 0, "too_close_to_tell": 3}}, "r²SCAN+rVV10 against rev-vdW-DF2": {"on_each_member's_sign": {"agree": 0, "disagree": 0, "too_close_to_tell": 3}, "on_each_pair's_order": {"agree": 0, "disagree": 0, "too_close_to_tell": 3}, "mean_difference": 0.0, "mean_absolute_difference_as_percent_of_the_mean_size": null, "mean_absolute_difference_in_changes_between_members_as_percent_of_their_mean_size": null}, "optB88-vdW against rev-vdW-DF2": {"on_each_member's_sign": {"agree": 0, "disagree": 0, "too_close_to_tell": 3}, "on_each_pair's_order": {"agree": 0, "disagree": 0, "too_close_to_tell": 3}, "mean_difference": 0.0, "mean_absolute_difference_as_percent_of_the_mean_size": null, "mean_absolute_difference_in_changes_between_members_as_percent_of_their_mean_size": null}, "RPBE against rev-vdW-DF2": {"on_each_member's_sign": {"agree": 0, "disagree": 0, "too_close_to_tell": 3}, "on_each_pair's_order": {"agree": 0, "disagree": 0, "too_close_to_tell": 3}, "mean_difference": 8.33, "mean_absolute_difference_as_percent_of_the_mean_size": null, "mean_absolute_difference_in_changes_between_members_as_percent_of_their_mean_size": null}}}]}